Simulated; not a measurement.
{"material": "Ia-3 Mg₃P₂(110) on Ia-3d Y₃Al₅O₁₂(110)", "family": "junctions of semiconductors and insulators", "design": {"substrate": "Y3Al5O12", "film": "Mg3P2", "fit": 1}, "method": "One abrupt interface between two stoichiometric slabs in vacuum, at 0 K, with the film strained to the substrate. Indices are on the axes of each space group's standard setting. Each crystal was relaxed beforehand in r²SCAN+rVV10 in VASP. The learned potential PET-MAD ranked its faces and endings, and with D3 chose the arrangement, and but for magnetic metals and some other magnets set the film's thinning and inner displacements and each slab's far face, which DFT holds as they are. r²SCAN+rVV10 in our DFT code (PAW, 480 eV, dipole correction) relaxed up to 6 Å on each side of the interface, and the same atoms of each slab alone, for up to three pairs of endings. The values are those of the pair with the highest work of separation less the cost of its two cuts, which is the potential's less what the bare slabs gain in DFT. That pair's bare substrate is then looked up in a table, made once beforehand, of the slabs that this library's calculations relaxed for the same cut of that face. The lowest in the same cell and on the same k-mesh is taken, unless one on another mesh, or in a smaller cell that tiles this one, is clearly lower. Any with more paired anions is passed over. The table's slab is run as it stands, in this cell and on this k-mesh, and here it's 0.26 J/m² lower than the search's own. So the work of separation, the substrate's bare levels and the dipole are that slab's. The bare film is the search's own, and may not be its lowest. The field that carries the joined cell's band edges to the interface is still fitted with the search's own slab. Band edges are those of the unstrained bulk crystals in HSE06, plus any spin–orbit shift, lined up by the atoms' potentials in each slab's middle, and followed to the interface along any field there. The spin–orbit shifts of Y₃Al₅O₁₂ are from r²SCAN in VASP.", "check_against_measurements": {"summary": "The valence offsets were compared with published measurements on 103 pairs, whatever face was measured, and the conduction offsets on 40, many of them derived from measured gaps. They were 0.91 and 0.93 eV off (root mean square). Half of the valence offsets were within 0.38 eV, but 19 missed by over 1 eV, and the worst by 3.9 eV. Sorted afterwards, those with a face that is said to be made neutral by a partly filled plane, or with a warning of a field, did no better than predicting no change, and those with a gap of over 6 eV were about 1.2 eV off. The work and the dipole are unchecked. About a fifth of the library was added after this comparison: most of its magnets, ordered alloys and semimetals, every crystal of over 24 atoms, and those with Pr, Nd or a noble gas.", "properties": {"valence offset": {"bar": "missed, with a mean error in a change of 0.92 eV, against a bar of 0.35 and 1.76 for predicting no change", "least_change_taken_as_resolved": "0.95 eV"}, "conduction offset": {"bar": "missed, with a mean error in a change of 0.70 eV, against a bar of 0.35 and 1.42 for predicting no change", "least_change_taken_as_resolved": "0.95 eV"}}}, "warnings": ["Only those faces of Y₃Al₅O₁₂ that have small cells were tried, so it may have one of lower energy.", "Only those faces of Mg₃P₂ that have small cells were tried, so it may have one of lower energy.", "Nothing tests how far the two crystals would react in time, or whether this interface could be grown. Other faces, endings or oxygen contents can give very different values."], "caution": "Some of these results are doubtful; see the notes after them.", "substrate": {"formula": "Y3Al5O12", "space_group": "Ia-3d", "lattice_lengths_A": [11.98, 11.98, 11.98], "face": "(110)", "cells_in_the_ending": 1, "outer_planes_before_relaxing": "O, YAl at 0.4 Å, O₃ at 1.0 Å, Y₂Al₂O₄ at 1.6 Å (the cut goes through a plane of O₄, and leaves it partly filled, with O)", "on_the_relaxed_bare_face": "each element's outermost atom lies at a depth of 0.0 Å for O, 0.6 Å for Y and 0.7 Å for Al", "hse06_gap_eV": 6.25, "r2scan_rvv10_gap_without_spin_orbit_coupling_eV": 5.06, "spin_orbit_coupling_included": true, "bare_ionisation_energy_eV": 7.45, "bare_electron_affinity_eV": 1.2}, "film": {"formula": "Mg3P2", "space_group": "Ia-3", "lattice_lengths_A": [11.969, 11.969, 11.969], "face": "(110)", "cells_in_the_ending": 1, "outer_planes_before_relaxing": "Mg₄P₃, Mg₂P at 0.4 Å, Mg₃P₃ at 2.2 Å, Mg₃P at 2.5 Å", "on_the_relaxed_bare_face": "each element's outermost atom lies at a depth of 0.0 Å for P and 0.3 Å for Mg", "note": "The lattice lengths are the unstrained crystal's, and the bare levels the strained film's.", "hse06_gap_eV": 2.23, "r2scan_rvv10_gap_without_spin_orbit_coupling_eV": 1.91, "spin_orbit_coupling_included": false, "bare_ionisation_energy_eV": 5.54, "bare_electron_affinity_eV": 3.31}, "fit": "1 cell of Mg₃P₂(110) on 1 of Y₃Al₅O₁₂(110), with [1-1-1] along [1-1-1], in 101.5 Å² and 300 atoms; the film is strained by +0.1% and +0.1% in the plane and +0.0% along its normal", "values": {"valence_offset_eV": 3.42, "conduction_offset_eV": -0.6, "work_of_separation_J_per_m2": 1.86, "shortest_distance_across_A": 1.93, "interface_dipole_eV": 1.51, "alignment": "straddling (type I), with the lower conduction edge in Mg₃P₂ and the higher valence edge in Mg₃P₂"}, "standard_errors": {"valence_offset_eV": 0.06, "conduction_offset_eV": 0.06, "work_of_separation_J_per_m2": 0.02, "interface_dipole_eV": 0.01}, "definitions": {"valence_offset_eV": "The film's valence edge less the substrate's.", "conduction_offset_eV": "The film's conduction edge less the substrate's.", "work_of_separation_J_per_m2": "The energy to part the interface into two relaxed slabs, with the film still strained.", "shortest_distance_across_A": "The shortest distance between an atom of the substrate and one of the film.", "interface_dipole_eV": "How far joining raises the film's levels against the substrate's, from where a common vacuum level puts them.", "standard_errors": "Rough allowances for tied endings or joined cells, a field in a slab, charge in r²SCAN's bands or a semimetal's gap on the k-mesh. They aren't statistical, and leave out the method's own error."}, "search": ["the learned potential PET-MAD, with D3's dispersion, relaxed 64 placings of 2 pairs of endings, and has a work of separation of 2.17 J/m² for this one, against its own bare slabs", "Y₃Al₅O₁₂ ends, before relaxing and in one cell of its face, in O, YAl at 0.4 Å, O₃ at 1.0 Å, Y₂Al₂O₄ at 1.6 Å (the cut goes through a plane of O₄, and leaves it partly filled, with O)", "Mg₃P₂ ends, before relaxing and in one cell of its face, in Mg₄P₃, Mg₂P at 0.4 Å, Mg₃P₃ at 2.2 Å, Mg₃P at 2.5 Å"], "other_endings": ["with Mg₃P₂ ending in Mg₃P₃, Mg₃P at 0.5 Å, Mg₄P₃ at 2.3 Å, Mg₂P at 2.5 Å, the search's own cells rank 0.04 J/m² behind in the same DFT, and that pair was taken no further", "another pair of endings ties with the first, in this ranking or in the potential's alone, so its values could have come first"], "bonding": "shortest distance across 1.93 Å (Mg–O, the film's atom first); contacts within 1.17 times their covalent radii and 0.7 Å of both atoms' shortest: Mg–O 7.9 per nm² at 1.93–2.15 Å, P–Al 3.0 per nm² at 2.29–2.51 Å, P–Y 2.0 per nm² at 2.69–2.90 Å", "structure": {"cell_A": [[10.375, 0.0, 0.0], [-3.458, 9.782, 0.0], [0.0, 0.0, 56.0]], "symbols": "O Y Al O O O Y Y Al Al O O O O O O O O Al Al Al Al O O O O O O O O Y Y Al Al O O O O Y Y Al Al O O O O Y Y Al Al O O O O O O O O Al Al Al Al O O O O O O O O Y Y Al Al O O O O Y Y Al Al O O O O Y Y Al Al O O O O O O O O Al Al Al Al O O O O O O O O Y Y Al Al O O O O Y Y Al Al O O O O Y Y Al Al O O O O O O O O Al Al Al Al O O O O O O O O Y Y Al Al O O O O Y Y Al Al O O O O Y Y Al Al O O O O O O O O Al Al Al Al O O O O O O O O Y Y Al Al O O O Y Al O Mg Mg P Mg P P Mg P Mg Mg P Mg Mg Mg P P Mg Mg Mg P Mg Mg P Mg P P Mg P Mg Mg P Mg Mg Mg P P Mg Mg Mg P Mg Mg P Mg P P Mg P Mg Mg P Mg Mg Mg P P Mg Mg Mg P Mg Mg P Mg P P Mg P Mg Mg P Mg Mg Mg P P Mg Mg Mg P Mg Mg P Mg P P Mg P Mg Mg P Mg Mg Mg P P Mg Mg Mg P", "substrate_atoms": 200, "positions_from_the_learned_potential_A": [[2.89, 2.3, 7.01], [6.27, 4.74, 7.37], [4.39, 2.21, 7.78], [6.03, 1.92, 7.11], [2.37, 5.06, 7.79], [-0.4, 4.88, 7.72], [1.13, 3.18, 7.88], [0.95, 6.58, 8.21], [4.17, 7.96, 8.42], [7.53, 1.71, 8.1], [9.15, 1.07, 8.01], [2.61, 8.51, 8.12], [7.46, 6.0, 8.46], [4.8, 3.78, 8.54], [4.73, 6.34, 8.35], [7.62, 3.45, 8.55], [0.26, 8.62, 9.09], [1.24, 1.22, 9.1], [10.16, 0.24, 9.3], [-1.57, 4.86, 9.15], [3.47, 4.93, 9.22], [1.76, 9.61, 9.34], [6.73, 1.01, 9.56], [5.3, 8.72, 9.47], [2.34, 3.56, 9.91], [-0.52, 6.25, 9.97], [-0.54, 3.62, 10.1], [2.37, 6.26, 10.08], [-2.57, 8.49, 10.16], [4.19, 1.4, 9.57], [6.21, 6.73, 10.21], [6.19, 3.14, 10.37], [2.49, 1.82, 10.13], [-0.86, 7.96, 10.24], [4.67, 4.9, 10.78], [7.5, 4.93, 10.81], [2.14, 9.02, 11.03], [9.82, 0.8, 11.02], [0.88, 4.87, 11.32], [7.76, 0.02, 11.45], [2.6, 7.35, 11.42], [9.49, 2.49, 11.38], [4.29, 7.56, 11.83], [7.8, 2.3, 11.85], [-0.49, 8.42, 11.95], [2.28, 1.38, 11.86], [4.28, 0.58, 12.46], [-2.61, 9.16, 12.38], [7.79, 5.51, 12.43], [4.31, 4.3, 12.39], [5.27, 2.79, 12.43], [6.8, 6.98, 12.46], [0.14, 3.12, 12.66], [1.59, 6.66, 12.66], [-0.89, 5.78, 12.8], [2.62, 4.0, 12.8], [5.65, 9.19, 13.32], [6.45, 0.59, 13.32], [6.92, 2.45, 13.49], [1.73, 2.45, 13.49], [5.19, 7.34, 13.49], [-0.0, 7.34, 13.49], [4.72, 5.48, 13.66], [7.38, 4.3, 13.66], [0.89, 8.89, 14.18], [0.84, 0.89, 14.18], [3.32, 1.77, 14.32], [-1.59, 8.01, 14.32], [8.51, 2.06, 14.49], [3.6, 7.72, 14.49], [-0.86, 4.28, 14.55], [2.59, 5.5, 14.55], [2.59, 9.17, 14.55], [9.51, 0.61, 14.55], [0.47, 6.26, 15.01], [1.26, 3.52, 15.01], [6.08, 7.16, 15.18], [6.02, 2.62, 15.18], [2.59, -0.0, 15.61], [6.05, 4.89, 15.61], [7.78, 7.34, 15.61], [4.32, 2.45, 15.61], [8.18, 5.67, 16.03], [3.92, 4.11, 16.03], [9.21, 0.08, 16.2], [2.9, 9.7, 16.2], [4.32, 7.95, 16.66], [7.78, 1.83, 16.66], [0.86, 3.06, 16.66], [0.86, 6.72, 16.66], [2.57, 6.26, 16.72], [-0.84, 3.52, 16.72], [4.02, 1.28, 16.89], [-2.29, 8.51, 16.89], [1.17, 1.36, 17.03], [0.56, 8.42, 17.03], [7.05, 3.83, 17.56], [5.05, 5.95, 17.56], [3.46, 4.89, 17.72], [5.19, -0.0, 17.72], [0.0, 0.0, 17.72], [-1.73, 4.89, 17.72], [-0.14, 5.95, 17.89], [1.87, 3.83, 17.89], [5.75, 8.42, 18.41], [6.35, 1.36, 18.41], [2.9, 8.51, 18.56], [9.21, 1.28, 18.56], [4.35, 3.52, 18.72], [7.75, 6.26, 18.72], [2.59, 1.83, 18.78], [-0.86, 7.95, 18.78], [6.05, 6.72, 18.78], [6.05, 3.06, 18.78], [-2.29, 9.7, 19.24], [4.02, 0.08, 19.24], [-1.26, 4.11, 19.41], [2.99, 5.67, 19.41], [4.32, 9.78, 19.84], [0.86, 4.89, 19.84], [-0.86, 2.45, 19.84], [2.59, 7.34, 19.84], [0.84, 2.62, 20.27], [0.89, 7.16, 20.27], [6.45, 3.52, 20.44], [5.65, 6.26, 20.44], [7.78, 5.5, 20.9], [4.32, 4.28, 20.9], [4.32, 0.61, 20.9], [-2.59, 9.17, 20.9], [-1.59, 7.72, 20.96], [3.32, 2.06, 20.96], [3.6, 8.01, 21.13], [8.51, 1.77, 21.13], [6.02, 0.89, 21.27], [6.08, 8.89, 21.27], [2.2, 4.3, 21.79], [-0.47, 5.48, 21.79], [-0.0, 7.34, 21.96], [5.19, 7.34, 21.96], [1.73, 2.45, 21.96], [6.92, 2.45, 21.96], [1.26, 0.59, 22.13], [0.47, 9.19, 22.13], [7.82, 4.0, 22.66], [4.28, 5.79, 22.65], [6.78, 6.68, 22.79], [5.32, 3.14, 22.78], [1.59, 6.96, 23.02], [0.13, 2.82, 23.01], [2.61, 9.13, 22.97], [9.52, 0.6, 23.02], [-0.85, 4.29, 23.03], [2.58, 5.49, 23.03], [7.39, 1.32, 23.44], [4.71, 8.4, 23.53], [2.6, 2.26, 23.65], [-0.88, 7.54, 23.67], [5.99, 4.93, 24.04], [-0.9, 9.78, 24.04], [4.3, 2.48, 24.04], [-2.58, 7.34, 24.07], [4.71, 0.78, 24.36], [-3.01, 9.0, 24.51], [2.29, 4.92, 24.66], [-0.56, 4.86, 24.69], [0.95, 3.06, 25.18], [0.93, 6.75, 25.25], [4.34, 7.94, 25.2], [7.76, 1.74, 25.08], [9.47, 1.35, 25.26], [2.6, 8.41, 25.26], [7.56, 6.13, 25.32], [4.58, 3.66, 25.32], [4.67, 6.26, 25.55], [7.38, 3.42, 25.36], [0.17, 8.76, 26.18], [1.64, 1.03, 26.09], [-3.41, 9.77, 26.26], [8.52, 4.67, 26.02], [3.41, 4.94, 26.29], [5.11, 0.1, 25.98], [6.76, 0.91, 26.27], [5.32, 8.7, 26.47], [2.36, 3.42, 27.03], [-0.31, 7.08, 28.44], [-0.47, 3.76, 26.91], [2.04, 5.97, 26.95], [-2.59, 8.4, 27.19], [4.46, 1.44, 27.0], [6.34, 6.63, 27.3], [5.9, 3.16, 27.13], [2.76, 1.73, 27.34], [-0.92, 8.51, 27.62], [4.63, 4.91, 27.75], [7.54, 4.83, 27.51], [9.83, 0.95, 28.01], [7.76, 0.12, 28.06], [9.31, 2.68, 28.17], [7.56, 2.31, 28.45], [5.84, 4.67, 48.84], [9.21, 2.39, 48.85], [9.89, 0.06, 48.99], [1.95, 6.54, 48.58], [6.69, 2.34, 48.76], [-0.32, 7.25, 48.83], [-2.65, 7.84, 48.55], [3.38, 4.56, 48.61], [4.25, 2.2, 48.3], [4.09, 9.74, 48.25], [6.81, 5.97, 46.94], [0.42, 8.64, 46.87], [0.44, 0.86, 46.8], [-0.93, 5.84, 46.83], [-0.41, 3.37, 46.63], [2.97, 8.15, 46.71], [2.08, 3.63, 46.57], [7.35, 3.42, 46.49], [4.3, 5.95, 46.53], [3.0, 1.19, 46.44], [4.06, 9.51, 44.81], [7.32, 7.18, 44.75], [-0.47, 7.31, 44.72], [4.29, 2.43, 44.57], [3.17, 4.76, 44.53], [6.62, 9.65, 44.53], [2.01, 7.06, 44.48], [6.79, 2.19, 44.35], [9.4, 2.33, 44.33], [-1.19, 9.72, 44.27], [3.32, 8.3, 42.63], [2.04, 3.53, 42.57], [-0.97, 6.14, 42.56], [4.28, 5.86, 42.52], [6.78, 6.2, 42.43], [3.32, 1.31, 42.43], [7.3, 3.73, 42.34], [5.85, 8.65, 42.29], [5.85, 0.84, 42.29], [-0.46, 3.64, 42.23], [-1.07, 9.64, 40.59], [2.27, 7.38, 40.53], [3.01, 4.86, 40.51], [9.18, 2.01, 40.37], [-0.29, 7.19, 40.31], [6.62, 2.3, 40.31], [4.06, 2.59, 40.26], [6.78, 9.52, 40.11], [7.52, 7.0, 40.09], [0.48, 4.74, 40.04], [3.32, 0.97, 38.4], [7.39, 3.76, 38.34], [3.93, 5.73, 38.33], [5.94, 0.87, 38.28], [3.0, 8.18, 38.19], [-0.46, 3.29, 38.2], [5.5, 8.52, 38.11], [0.37, 8.24, 38.06], [0.82, 1.06, 38.06], [6.46, 6.08, 38.0], [0.6, 4.65, 36.35], [3.84, 2.27, 36.3], [6.46, 2.41, 36.28], [7.74, 7.32, 36.13], [6.62, 9.64, 36.08], [3.16, 4.75, 36.08], [8.95, 2.17, 36.03], [-0.14, 7.08, 35.88], [2.49, 7.22, 35.86], [5.73, 4.83, 35.8], [-0.12, 3.41, 34.22], [5.48, 8.43, 34.12], [5.92, 1.28, 34.07], [0.83, 0.98, 34.05], [3.32, 1.31, 33.91], [6.8, 6.21, 34.01], [0.39, 8.62, 33.88], [2.41, 3.75, 33.77], [-1.04, 5.72, 33.82], [3.0, 8.52, 33.79], [5.71, 4.82, 32.19], [9.13, 2.5, 32.18], [9.87, 0.04, 32.04], [2.35, 6.8, 31.94], [6.56, 2.31, 31.82], [-0.23, 7.19, 31.9], [7.58, 7.6, 31.93], [3.28, 4.5, 31.54], [3.93, 2.04, 31.42], [3.88, 9.61, 31.62], [6.66, 6.12, 30.15], [0.75, 8.2, 29.78], [0.42, 0.89, 29.86], [-1.21, 6.03, 29.82], [-0.22, 3.62, 30.07], [3.22, 8.08, 29.71], [1.08, 4.69, 28.03], [7.44, 3.71, 29.91], [4.19, 5.68, 29.53], [2.77, 0.53, 29.34]], "relaxed_positions_A": [[2.89, 2.3, 7.01], [6.27, 4.74, 7.37], [4.39, 2.21, 7.78], [6.03, 1.92, 7.11], [2.37, 5.06, 7.79], [-0.4, 4.88, 7.72], [1.13, 3.18, 7.88], [0.95, 6.58, 8.21], [4.17, 7.96, 8.42], [7.53, 1.71, 8.1], [9.15, 1.07, 8.01], [2.61, 8.51, 8.12], [7.46, 6.0, 8.46], [4.8, 3.78, 8.54], [4.73, 6.34, 8.35], [7.62, 3.45, 8.55], [0.26, 8.62, 9.09], [1.24, 1.22, 9.1], [10.16, 0.24, 9.3], [-1.57, 4.86, 9.15], [3.47, 4.93, 9.22], [1.76, 9.61, 9.34], [6.73, 1.01, 9.56], [5.3, 8.72, 9.47], [2.34, 3.56, 9.91], [-0.52, 6.25, 9.97], [-0.54, 3.62, 10.1], [2.37, 6.26, 10.08], [-2.57, 8.49, 10.16], [4.19, 1.4, 9.57], [6.21, 6.73, 10.21], [6.19, 3.14, 10.37], [2.49, 1.82, 10.13], [-0.86, 7.96, 10.24], [4.67, 4.9, 10.78], [7.5, 4.93, 10.81], [2.14, 9.02, 11.03], [9.82, 0.8, 11.02], [0.88, 4.87, 11.32], [7.76, 0.02, 11.45], [2.6, 7.35, 11.42], [9.49, 2.49, 11.38], [4.29, 7.56, 11.83], [7.8, 2.3, 11.85], [-0.49, 8.42, 11.95], [2.28, 1.38, 11.86], [4.28, 0.58, 12.46], [-2.61, 9.16, 12.38], [7.79, 5.51, 12.43], [4.31, 4.3, 12.39], [5.27, 2.79, 12.43], [6.8, 6.98, 12.46], [0.14, 3.12, 12.66], [1.59, 6.66, 12.66], [-0.89, 5.78, 12.8], [2.62, 4.0, 12.8], [5.65, 9.19, 13.32], [6.45, 0.59, 13.32], [6.92, 2.45, 13.49], [1.73, 2.45, 13.49], [5.19, 7.34, 13.49], [0.0, 7.34, 13.49], [4.72, 5.48, 13.66], [7.38, 4.3, 13.66], [0.89, 8.89, 14.18], [0.84, 0.89, 14.18], [3.32, 1.77, 14.32], [-1.59, 8.01, 14.32], [8.51, 2.06, 14.49], [3.6, 7.72, 14.49], [-0.86, 4.28, 14.55], [2.59, 5.5, 14.55], [2.59, 9.17, 14.55], [9.51, 0.61, 14.55], [0.47, 6.26, 15.01], [1.26, 3.52, 15.01], [6.08, 7.16, 15.18], [6.02, 2.62, 15.18], [2.59, 0.0, 15.61], [6.05, 4.89, 15.61], [7.78, 7.34, 15.61], [4.32, 2.45, 15.61], [8.18, 5.67, 16.03], [3.92, 4.11, 16.03], [9.21, 0.08, 16.2], [2.9, 9.7, 16.2], [4.32, 7.95, 16.66], [7.78, 1.83, 16.66], [0.86, 3.06, 16.66], [0.86, 6.72, 16.66], [2.57, 6.26, 16.72], [-0.84, 3.52, 16.72], [4.02, 1.28, 16.89], [-2.29, 8.51, 16.89], [1.17, 1.36, 17.03], [0.56, 8.42, 17.03], [7.05, 3.83, 17.56], [5.05, 5.95, 17.56], [3.46, 4.89, 17.72], [5.19, 0.0, 17.72], [0.0, 0.0, 17.72], [-1.73, 4.89, 17.72], [-0.14, 5.95, 17.89], [1.87, 3.83, 17.89], [5.75, 8.42, 18.41], [6.35, 1.36, 18.41], [2.9, 8.51, 18.56], [9.21, 1.28, 18.56], [4.35, 3.52, 18.72], [7.75, 6.26, 18.72], [2.59, 1.83, 18.78], [-0.86, 7.95, 18.78], [6.05, 6.72, 18.78], [6.05, 3.06, 18.78], [-2.29, 9.7, 19.24], [4.02, 0.08, 19.24], [-1.26, 4.11, 19.41], [2.99, 5.67, 19.41], [4.32, 9.78, 19.84], [0.86, 4.89, 19.84], [-0.86, 2.45, 19.84], [2.59, 7.34, 19.84], [0.84, 2.62, 20.27], [0.89, 7.16, 20.27], [6.45, 3.52, 20.44], [5.65, 6.26, 20.44], [7.78, 5.5, 20.9], [4.32, 4.28, 20.9], [4.32, 0.61, 20.9], [-2.59, 9.17, 20.9], [-1.59, 7.72, 20.96], [3.32, 2.06, 20.96], [3.6, 8.01, 21.13], [8.51, 1.77, 21.13], [6.02, 0.89, 21.27], [6.08, 8.89, 21.27], [2.2, 4.3, 21.79], [-0.47, 5.48, 21.79], [0.0, 7.34, 21.96], [5.19, 7.34, 21.96], [1.73, 2.45, 21.96], [6.92, 2.45, 21.96], [1.26, 0.59, 22.13], [0.47, 9.19, 22.13], [7.82, 4.0, 22.64], [4.28, 5.79, 22.64], [6.78, 6.68, 22.78], [5.32, 3.14, 22.77], [1.59, 6.96, 23.01], [0.14, 2.83, 23.0], [2.61, 9.13, 22.99], [9.52, 0.6, 23.04], [-0.85, 4.29, 23.03], [2.58, 5.5, 23.03], [7.39, 1.31, 23.44], [4.72, 8.39, 23.53], [2.61, 2.25, 23.64], [-0.89, 7.55, 23.65], [5.98, 4.93, 24.05], [-0.9, 9.78, 24.06], [4.3, 2.47, 24.04], [-2.58, 7.34, 24.07], [4.71, 0.78, 24.35], [-3.01, 9.0, 24.51], [2.3, 4.92, 24.65], [-0.57, 4.86, 24.69], [0.95, 3.07, 25.19], [0.93, 6.75, 25.28], [4.34, 7.93, 25.21], [7.75, 1.73, 25.09], [9.46, 1.35, 25.26], [2.61, 8.41, 25.25], [7.56, 6.12, 25.31], [4.58, 3.66, 25.31], [4.67, 6.25, 25.55], [7.37, 3.41, 25.36], [0.16, 8.76, 26.17], [1.63, 1.04, 26.08], [-3.42, 9.77, 26.27], [8.51, 4.66, 26.02], [3.42, 4.94, 26.29], [5.11, 0.1, 25.97], [6.75, 0.91, 26.27], [5.33, 8.71, 26.47], [2.37, 3.41, 27.02], [-0.3, 7.09, 28.46], [-0.48, 3.75, 26.91], [2.03, 5.96, 26.95], [-2.59, 8.4, 27.19], [4.45, 1.44, 26.97], [6.36, 6.62, 27.32], [5.89, 3.15, 27.15], [2.76, 1.72, 27.34], [-0.91, 8.52, 27.63], [4.62, 4.9, 27.76], [7.53, 4.82, 27.5], [9.85, 0.94, 28.01], [7.76, 0.11, 28.06], [9.31, 2.67, 28.18], [7.57, 2.3, 28.45], [5.85, 4.68, 48.89], [9.21, 2.4, 48.9], [9.89, 0.07, 49.04], [1.95, 6.56, 48.63], [6.69, 2.35, 48.81], [-0.31, 7.26, 48.88], [-2.65, 7.85, 48.6], [3.38, 4.57, 48.66], [4.25, 2.21, 48.35], [4.09, 9.76, 48.3], [6.81, 5.98, 46.99], [0.43, 8.65, 46.92], [0.45, 0.88, 46.85], [-0.93, 5.86, 46.88], [-0.41, 3.38, 46.68], [2.97, 8.17, 46.76], [2.09, 3.65, 46.62], [7.36, 3.44, 46.54], [4.3, 5.96, 46.58], [3.0, 1.21, 46.49], [4.06, 9.53, 44.86], [7.32, 7.19, 44.8], [-0.46, 7.32, 44.77], [4.29, 2.45, 44.62], [3.18, 4.77, 44.58], [6.62, 9.66, 44.58], [2.02, 7.07, 44.53], [6.79, 2.2, 44.4], [9.41, 2.34, 44.38], [-1.18, 9.74, 44.32], [3.33, 8.31, 42.68], [2.05, 3.55, 42.62], [-0.96, 6.15, 42.61], [4.29, 5.87, 42.57], [6.79, 6.21, 42.48], [3.33, 1.32, 42.48], [7.3, 3.74, 42.39], [5.86, 8.67, 42.34], [5.86, 0.85, 42.34], [-0.45, 3.65, 42.28], [-1.06, 9.65, 40.64], [2.27, 7.39, 40.58], [3.01, 4.87, 40.56], [9.19, 2.03, 40.42], [-0.29, 7.2, 40.36], [6.63, 2.31, 40.36], [4.07, 2.6, 40.31], [6.78, 9.53, 40.16], [7.53, 7.01, 40.14], [0.48, 4.76, 40.09], [3.33, 0.98, 38.45], [7.39, 3.77, 38.39], [3.93, 5.74, 38.38], [5.95, 0.88, 38.33], [3.0, 8.2, 38.24], [-0.45, 3.31, 38.25], [5.51, 8.53, 38.16], [0.38, 8.25, 38.11], [0.83, 1.08, 38.11], [6.47, 6.09, 38.05], [0.6, 4.67, 36.4], [3.84, 2.28, 36.35], [6.47, 2.42, 36.33], [7.75, 7.33, 36.18], [6.63, 9.65, 36.13], [3.17, 4.76, 36.13], [8.96, 2.18, 36.08], [-0.13, 7.09, 35.93], [2.49, 7.24, 35.91], [5.73, 4.85, 35.85], [-0.12, 3.42, 34.25], [5.49, 8.45, 34.17], [5.93, 1.3, 34.11], [0.84, 0.99, 34.1], [3.33, 1.32, 33.94], [6.8, 6.23, 34.04], [0.39, 8.64, 33.93], [2.43, 3.77, 33.82], [-1.03, 5.74, 33.87], [3.0, 8.54, 33.82], [5.71, 4.83, 32.22], [9.14, 2.51, 32.22], [9.88, 0.06, 32.07], [2.36, 6.81, 31.98], [6.56, 2.31, 31.83], [-0.23, 7.2, 31.93], [7.58, 7.61, 31.96], [3.27, 4.5, 31.56], [3.93, 2.04, 31.47], [3.9, 9.62, 31.66], [6.67, 6.13, 30.16], [0.74, 8.22, 29.8], [0.44, 0.92, 29.88], [-1.19, 6.04, 29.84], [-0.22, 3.62, 30.08], [3.22, 8.08, 29.74], [1.09, 4.67, 28.05], [7.47, 3.71, 29.91], [4.21, 5.68, 29.54], [2.79, 0.55, 29.35]], "largest_force_eV_per_A": 0.053}, "notes_on_the_results": {"warnings": ["Y₃Al₅O₁₂'s bare levels, and so the dipole, are those of its partly filled plane, and may be far from a real surface's. So may the line-up, where the crystals hardly bond.", "The joined cell has rearranged, moving an atom of O in Y₃Al₅O₁₂ by 1.8 Å and an atom of Mg in Mg₃P₂ by 2.2 Å, and another search could end elsewhere.", "The crystals have begun to react or mix, and the values include that. These atoms have lost at least half of their shortest bonds to their own crystal, and are bonded to the other: 1 O of Y₃Al₅O₁₂ (from Al to Mg) and 1 Mg of Mg₃P₂ (from P to O).", "Alone, the slab of Y₃Al₅O₁₂ has rearranged, moving an atom of O by 2.8 Å. Its bare levels are that slab's, and the work is measured against it.", "The method joins the film to the table's slab again only where under 0.5 J/m² of work is left, so this joined cell is the search's own, and may not be the lowest. A lower one would have a higher work, and could have another line-up and dipole.", "The comparison with measurements had each search's own bare slabs and joined cell, so it doesn't test a work that is found this way."]}, "run_times": ["structure search with the learned potential PET-MAD and D3 (300 atoms): 1,288 s on 16 vCPUs (Intel Xeon).", "r²SCAN+rVV10 potentials and edges of a bulk crystal in our DFT code, 2 runs (40 to 80 atoms): 13 to 16 s each on 16 vCPUs (AMD EPYC, Intel Xeon).", "HSE06 band edges of a bulk crystal in our DFT code (80 atoms): 28 s on 60 vCPUs (AMD EPYC).", "HSE06 band edges of a bulk crystal in our DFT code (40 atoms): 53 s on 16 vCPUs (Intel Xeon).", "r²SCAN+rVV10 relaxation of a slab in our DFT code, 5 runs (100 to 300 atoms): 119 to 1,536 s each on 16 vCPUs (Intel Xeon).", "r²SCAN+rVV10 single point of a slab in our DFT code, 5 runs (100 to 300 atoms): 60 to 297 s each on 16 vCPUs (Intel Xeon).", "r²SCAN+rVV10 single point of the table's slab in our DFT code (200 atoms): 101 s on 16 vCPUs (AMD EPYC).", "HSE06 band edges of Y₃Al₅O₁₂, at listed points and over the zone, in our DFT code (80 atoms): 61 s on 16 vCPUs (AMD EPYC).", "HSE06 band edges of Mg₃P₂, at listed points and over the zone, in our DFT code (40 atoms): 36 s on 16 vCPUs (Intel Xeon)."]}